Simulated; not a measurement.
{"material": "amorphous Ge₃₉Si₈Te₃₁.₃Se₂₁.₇", "family": "chalcogenide glasses", "design": {"Ge": 39, "As": 0, "Sb": 0, "Si": 8, "Ga": 0, "chalcogens": {"Te": 59, "Se": 41}}, "nominal_atomic_percent": {"Ge": 39, "Si": 8, "Te": 31.27, "Se": 21.73}, "method": "One small cell of this glass, which a learned potential quenched from the melt. r²SCAN-D3 in the DFT code relaxed the atoms without spin, in a cell whose volume the potential had set, and HSE06 was run on the result. A gap lies between a cell's highest filled and lowest empty levels at Γ. The gap without tail states leaves about four orbitals per hundred atoms out of each band. The formation energy is from the elements' crystals, with no correction. The quench is many orders of magnitude faster than any real melt's, and the glass has no hydrogen or pores, so a deposited film may be denser or lighter. This composition may crystallise or unmix when it is really melted. In tests r²SCAN-D3 lowered the potential's resting cells by 20 to 75 meV/atom, so the potential's structures are approximate.", "check_against_measurements": "None of these values has been checked against measurements.", "atoms_in_the_cell": {"Ge": 31, "Se": 17, "Si": 6, "Te": 25}, "shows_crystalline_order": false, "formation_energy_ev_per_atom": -0.038, "r2scan_gap_ev": 0.655, "r2scan_gap_without_tail_states_ev": 1.228, "hse06_gap_ev": 0.882, "hse06_gap_without_tail_states_ev": 1.562, "relaxation": {"converged": true, "steps": 20, "energy_change_ev": -2.394, "largest_force_left_ev_per_angstrom": 0.032}, "structure_from_the_learned_potential": {"cubic_cell_side_angstrom": 13.419, "positions_angstrom": {"Ge": [[4.174, 4.822, 4.937], [6.67, 11.331, 10.537], [2.07, 10.126, 8.712], [12.649, 6.181, 7.962], [0.549, 10.264, 1.618], [10.708, 4.752, 7.355], [6.871, 7.907, 9.936], [10.608, 8.612, 2.208], [5.694, 12.488, 0.76], [9.962, 3.603, 9.766], [9.333, 4.377, 0.919], [12.278, 8.769, 7.907], [12.237, 2.479, 2.756], [8.608, 0.521, 3.239], [6.952, 4.399, 2.811], [5.419, 8.167, 7.767], [3.324, 12.785, 11.369], [3.394, 11.327, 1.48], [11.174, 12.241, 7.746], [10.406, 12.129, 2.413], [0.543, 6.556, 1.861], [11.536, 3.629, 5.169], [7.142, 12.278, 8.159], [0.54, 4.62, 9.586], [5.401, 7.055, 5.434], [5.042, 7.778, 2.036], [5.011, 1.125, 4.53], [12.635, 12.015, 9.865], [1.841, 1.255, 6.426], [7.459, 10.422, 4.105], [4.877, 10.413, 4.844]], "Se": [[0.638, 3.044, 1.104], [4.718, 10.459, 7.292], [10.362, 2.157, 1.27], [12.765, 1.982, 6.706], [7.414, 12.71, 5.069], [10.156, 10.325, 4.064], [6.992, 4.307, 8.997], [4.77, 2.985, 11.803], [1.502, 5.349, 11.671], [9.032, 6.438, 6.873], [8.511, 3.247, 12.155], [10.12, 6.024, 10.386], [10.225, 10.04, 7.563], [7.008, 13.335, 11.979], [9.679, 1.793, 5.217], [12.95, 8.506, 3.17], [3.68, 8.351, 4.232]], "Si": [[8.314, 6.231, 9.016], [6.639, 4.225, 11.284], [2.685, 5.26, 6.877], [5.173, 0.9, 10.935], [13.248, 4.202, 12.732], [11.428, 0.339, 5.733]], "Te": [[3.139, 7.084, 8.595], [3.145, 12.208, 4.014], [2.557, 3.214, 8.348], [6.178, 1.409, 2.05], [11.764, 13.102, 12.07], [5.958, 6.534, 12.05], [6.434, 3.507, 5.399], [1.766, 8.319, 0.222], [7.536, 10.766, 1.447], [1.657, 12.95, 9.302], [12.453, 2.704, 10.802], [8.495, 9.618, 11.092], [0.606, 10.078, 6.463], [0.531, 5.796, 5.684], [11.477, 10.573, 0.312], [13.139, 9.439, 10.365], [9.332, 0.3, 8.856], [11.694, 5.999, 0.183], [2.612, 2.605, 4.15], [2.151, 13.297, 0.202], [4.383, 5.133, 2.086], [5.447, 0.911, 8.425], [12.724, 13.197, 3.553], [7.313, 7.223, 3.574], [4.345, 10.349, 11.419]]}}, "structure_relaxed_by_dft": {"cubic_cell_side_angstrom": 13.419, "positions_angstrom": {"Ge": [[4.303, 4.79, 4.93], [6.729, 11.212, 10.645], [2.261, 10.235, 8.283], [12.823, 6.53, 7.802], [0.528, 10.1, 1.724], [10.678, 5.1, 7.754], [6.657, 7.792, 9.965], [10.61, 8.786, 2.221], [5.921, 12.648, 1.028], [9.619, 3.292, 10.102], [9.166, 4.695, 0.896], [12.497, 9.062, 7.449], [12.184, 2.699, 2.802], [8.662, 0.462, 3.538], [7.104, 4.817, 2.798], [5.268, 8.112, 7.629], [3.263, 12.592, 11.432], [3.876, 11.179, 1.302], [11.191, 12.357, 7.799], [10.128, 12.402, 1.929], [0.568, 6.414, 2.007], [11.672, 3.914, 5.077], [7.278, 12.013, 8.294], [0.273, 4.288, 9.561], [5.456, 7.075, 5.187], [4.542, 8.09, 1.772], [4.997, 0.987, 4.699], [12.793, 11.978, 9.829], [1.809, 1.397, 6.412], [7.823, 10.416, 4.327], [5.082, 10.403, 4.657]], "Se": [[0.596, 2.918, 1.198], [4.714, 10.471, 7.132], [10.187, 2.508, 1.463], [12.809, 2.287, 6.705], [7.511, 12.683, 5.285], [10.56, 10.774, 3.73], [6.765, 4.209, 9.058], [4.49, 2.763, 11.812], [1.467, 4.905, 11.625], [8.801, 6.603, 7.029], [8.086, 3.27, 12.409], [10.069, 5.833, 10.292], [10.337, 10.18, 7.373], [6.956, 13.226, 12.199], [9.731, 1.862, 5.367], [12.805, 8.279, 3.257], [3.628, 8.416, 4.161]], "Si": [[8.103, 6.134, 9.111], [6.267, 4.176, 11.313], [2.697, 5.276, 6.751], [5.116, 0.709, 11.044], [13.154, 4.076, 12.839], [11.571, 0.518, 5.817]], "Te": [[2.843, 7.226, 8.414], [3.348, 12.245, 3.826], [2.655, 3.266, 8.278], [6.336, 1.509, 2.365], [11.746, 12.539, 12.24], [5.36, 6.459, 11.928], [6.612, 3.698, 5.364], [2.045, 8.188, 0.442], [7.74, 10.856, 1.573], [1.832, 13.03, 9.251], [12.06, 2.468, 11.158], [8.416, 9.325, 11.168], [0.719, 10.592, 6.096], [0.539, 5.741, 5.501], [11.899, 9.889, 13.27], [13.246, 9.424, 9.97], [9.305, 0.21, 9.041], [11.849, 6.06, 0.257], [2.719, 2.621, 4.147], [1.91, 12.629, 0.204], [4.488, 5.233, 2.075], [5.537, 0.676, 8.58], [12.664, 0.154, 3.516], [7.518, 7.359, 3.544], [4.383, 10.224, 11.393]]}}, "run_times": ["a learned potential's quench at 0.5 K/ps in LAMMPS, 4 melts to a run, 4 runs (400 atoms): 5,101 to 6,685 s each on 4 vCPUs (AMD EPYC, Intel Xeon).", "a learned potential's quench of 6 small cells in LAMMPS (79 atoms): 260 s on 4 vCPUs (AMD EPYC).", "r²SCAN-D3 relaxation, 6 runs (79 to 82 atoms): 79 to 416 s each on 16 vCPUs (AMD EPYC, Intel Xeon).", "r²SCAN-D3 single point, 6 runs (79 to 82 atoms): 10 to 34 s each on 16 vCPUs (AMD EPYC, Intel Xeon).", "HSE06 single point, 6 runs (79 to 82 atoms): 26 to 39 s each on 16 vCPUs (AMD EPYC)."]}